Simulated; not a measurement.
{"series": "Local modes of C_O–Sr_Zr in monoclinic ZrO₂, by charge", "what_changes": "the charge", "about": "These values are gathered from the members' own records, and the series may have further members that aren't given here. A pair of members is compared in the methods that have both. The methods disagree on it if two put it in opposite orders, each by more than any stated margin, and it's otherwise too close to tell if one is within that margin. Signs are counted likewise. A percentage is null where the mean size is within the margin. Agreement between methods doesn't show that they're right.", "quantities": [{"quantity": "the harmonic wavenumber of the highest local vibrational mode of the defect's light atoms and their neighbours, in cm⁻¹", "methods_and_checks": ["Plane-wave PAW DFT in VASP, by finite displacements, in cells of 64 to 224 sites. Each method relaxes the defect itself, on one fixed lattice. A mode counts as local only outside the host's phonon bands, so a defect with none may still vibrate faster than one whose mode lies in a gap between them. Another method's value is for the mode that is highest in r²SCAN, though it may not be that method's own highest. It's r²SCAN's value times their ratio, which may be from a smaller cell or fewer k-points. A small v is a vacancy. For modes of heavier atoms, r²SCAN passed a check against 45 measured lines in semiconductors, with none in an oxide. It found no mode for one. Its harmonic values of the rest were 2.0% off on average and 9% at worst, and its changes between defects in one host were 8% off, with the right sign in 269 of the 270 that were over 3%. HSE06 was about 2% off, and PBEsol and RPBE 3 to 4% too low."], "members": [{"member": "-2", "note": "In r²SCAN it lies 9% above the host's phonon bands. The light atom with the largest share is C (82%), which is nearest to O at 1.54 Å and Zr at 2.08 Å. Its form may be metastable in r²SCAN.", "r²SCAN": 877.0, "HSE06": 881.0, "PBEsol": 859.0, "RPBE": 863.0}, {"member": "+2", "note": "In r²SCAN it lies 62% above the host's phonon bands. The light atom with the largest share is C (63%), which is nearest to O at 1.30 Å and O at 1.32 Å. Its form may be metastable in r²SCAN.", "r²SCAN": 1308.0, "HSE06": 1360.0, "PBEsol": 1279.0, "RPBE": 1272.0}], "agreement": {"margin": 10.0, "all methods": {"on_each_member's_sign": {"agree": 2, "disagree": 0}, "on_each_pair's_order": {"agree": 1, "disagree": 0}}, "HSE06 against r²SCAN": {"on_each_member's_sign": {"agree": 2, "disagree": 0}, "on_each_pair's_order": {"agree": 1, "disagree": 0}, "mean_difference": 28.0, "mean_absolute_difference_as_percent_of_the_mean_size": 2.6, "mean_absolute_difference_in_changes_between_members_as_percent_of_their_mean_size": 11.1}, "PBEsol against r²SCAN": {"on_each_member's_sign": {"agree": 2, "disagree": 0}, "on_each_pair's_order": {"agree": 1, "disagree": 0}, "mean_difference": -23.5, "mean_absolute_difference_as_percent_of_the_mean_size": 2.2, "mean_absolute_difference_in_changes_between_members_as_percent_of_their_mean_size": 2.6}, "RPBE against r²SCAN": {"on_each_member's_sign": {"agree": 2, "disagree": 0}, "on_each_pair's_order": {"agree": 1, "disagree": 0}, "mean_difference": -25.0, "mean_absolute_difference_as_percent_of_the_mean_size": 2.3, "mean_absolute_difference_in_changes_between_members_as_percent_of_their_mean_size": 5.1}}}]}